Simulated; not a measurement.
{"formula": "RbPb2Cl5", "space_group": "P2_1/c", "property": "relaxed structure and ground state", "method": {"name": "PBEsol", "program": "VASP 6.6.1", "in_general": "The crystal is relaxed with density functional theory in VASP, a plane-wave PAW code, using PBEsol, a GGA functional, with spin. DFT starts from a learned potential's guess (PET-MAD or PET-OMat) where that lies near the starting structure, and from the starting structure too where the guess goes far. A few collinear magnetic orders are tried wherever a moment survives, and the relaxation keeps the starting symmetry unless such an order lowers it. All this is at 0 K, for perfectly ordered crystals, without zero-point energy, spin–orbit coupling, a Hubbard U or long-range dispersion forces. VASP gives the energies, forces and stresses, and our own optimiser moves the atoms and the cell, with the stress corrected for the finite cutoff.", "caveats": ["Spin–orbit coupling, which is left out, may narrow this gap. In our tests on 186 insulators with lead, pooled over methods from PBE and r²SCAN to hybrids and G₀W₀, it took 0.3 eV off the gap in the median, and up to 1.4."]}, "values": {"volume_Å3_per_atom": 27.59, "density_g_per_cm3": 5.1, "formation_energy_eV_per_atom": -1.418, "band_gap_eV": 3.52, "least_direct_gap_eV": 3.66, "magnetic_order": "none"}, "structure": {"cell": {"a": 8.924, "b": 7.919, "c": 12.491, "beta": 90.13}, "sites": [["Rb", "4e", 0.0104, 0.057, 0.3317], ["Pb", "4e", 0.2499, 0.5655, 0.4944], ["Pb", "4e", 0.4937, -0.0115, 0.6759], ["Cl", "4e", 0.0393, 0.1782, 0.0763], ["Cl", "4e", 0.2799, 0.1545, 0.8125], ["Cl", "4e", 0.2732, 0.688, 0.7189], ["Cl", "4e", 0.2846, 0.5458, 0.9978], ["Cl", "4e", 0.4575, 0.1655, 0.0998]], "relaxed_in": "PBEsol", "starting_structure": "a guess, made by putting other elements into another crystal's structure, and relaxing or resizing it with learned potentials", "before_relaxation": {"space_group": "P2_1/c", "cell": {"a": 9.014, "b": 8.106, "c": 12.666, "beta": 90.12}, "sites": [["Rb", "4e", 0.0114, 0.0579, 0.3317], ["Pb", "4e", 0.2475, 0.5637, 0.4949], ["Pb", "4e", 0.4895, 0.0015, 0.6751], ["Cl", "4e", 0.0392, 0.1801, 0.0738], ["Cl", "4e", 0.2688, 0.1462, 0.8108], ["Cl", "4e", 0.2717, 0.6862, 0.7178], ["Cl", "4e", 0.2874, 0.5456, 0.9974], ["Cl", "4e", 0.4582, 0.1634, 0.1008]]}}, "notes_on_the_results": {"notes": ["Relaxed RbPb₂Cl₅: space group P2_1/c, 32 atoms in the primitive cell, 27.59 Å³ per atom, 5.10 g/cm³", "Neighbours: Rb has 9 Cl at 3.24 to 3.72 Å. Pb1 has 7 Cl at 2.87 to 3.09 Å. Pb2 has 8 Cl at 2.88 to 3.33 Å. Cl1 has 2 Pb at 2.87 and 2.88 Å (106° apart) and 3 Rb (1 at 3.24, 1 at 3.34 and 1 at 3.72 Å). Cl2 has 3 Pb (2 at 2.88 and 1 at 3.33 Å, the nearest two 105° apart) and 2 Rb at 3.33 and 3.57 Å. Cl3 and Cl4 have 3 Pb at 2.91 to 3.14 Å and 2 Rb at 3.30 to 3.39 Å. Cl5 has 4 Pb (2 at 2.92, 1 at 2.97 and 1 at 3.09 Å).", "Formation energy: −1.418 eV per atom, from bcc Rb (space group Im-3m), fcc Pb (space group Fm-3m) and Cl₂ molecules.", "Magnetism: no moments survive from a start with parallel spins.", "Band gap (PBEsol): 3.52 eV, indirect, from Γ to a point near k = (0.04, 0.44, 0.43). The least direct gap is 3.66 eV, at a point near k = (0.04, 0.24, 0.15). Spin–orbit coupling, which is left out, may narrow this gap. In our tests on 186 insulators with lead, pooled over methods from PBE and r²SCAN to hybrids and G₀W₀, it took 0.3 eV off the gap in the median, and up to 1.4. Here k is in the reciprocal axes of the conventional cell."]}, "run_times": {"this_calculation": ["The learned potential PET-MAD, first guess at the structure, which DFT may not use (32 atoms): 14 s on 4 vCPUs (AMD EPYC).", "VASP, PBEsol single point, 2 runs (32 atoms): 3.7 min (8 k-points, spin-polarised, light settings) and 5.8 min (24 k-points) on 32 vCPUs (AMD EPYC).", "The learned potential PET-OMat, finite-difference Hessian to precondition DFT's relaxation (32 atoms): 15 s on 4 vCPUs (AMD EPYC).", "VASP, PBEsol relaxation (32 atoms, 8 k-points, 5 steps): 13 min on 32 vCPUs (AMD EPYC).", "VASP, PBEsol single point with band energies (32 atoms, 12 k-points, bands at 117 k-points): 32 min on 32 vCPUs (AMD EPYC).", "Together these used 29 vCPU-hours."]}}